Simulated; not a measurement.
{"subject": "Diffusion of H along the Σ11 (113)[1-10] symmetric tilt boundary of Ag (fcc)", "series": ["Solutes and the host's own atoms diffusing along the Σ11 (113)[1-10] symmetric tilt boundary of Ag (fcc), in which the moving element changes", "Diffusion of H along grain boundaries of Ag (fcc), in which the boundary changes", "Diffusion of H along the Σ11 (113)[1-10] symmetric tilt boundary of metals, in which the host changes"], "method": "Plane-wave PAW r²SCAN, at a cutoff of 510 eV, with no spin–orbit coupling, zero-point energy, tunnelling or entropy. The periodic cell has 110 sites and one defect, 8.7 Å from its images. Its size is fixed, as are the atoms at its second boundary, 13.8 Å away. The perfect crystal's cell has 108 sites, and meshes that are about as dense. A learned potential proposed the defect's forms and the hops between them, some of several atoms at once, within about 4.5 Å of the boundary. An optimiser of ours then relaxed on r²SCAN's forces the forms that might be lowest, and the forms and saddles of the lowest routes, aiming at 0.03 eV/Å, on 6 k-points and with a Gaussian smearing of 0.25 eV. Those runs had no spin. Hops in which atoms pass from site to site in a ring round the cell were left out. Each relaxed hop was traced from end to end, in steps that move no atom by more than about 0.7 Å, so a short one may have no points but its ends and its top. No frequencies were calculated. Each energy is a single point on 30 k-points, with a search for lower electronic states, extrapolated from a smearing of 0.15 eV. There the program solves a few k-points and interpolates to the rest, and the search's trials take a coarser mesh. The other methods are such single points on r²SCAN's deciding structures, on 30 k-points, scaled to their own volume of Ag: PBEsol (480 eV, lengths × 0.9869) and RPBE (480 eV, lengths × 1.0255). Lengths, charges and moments are r²SCAN's. A route is a chain of hops that carries H on without end, at least partly along the named direction, and its migration barrier is its highest point over that defect's lowest form. Each activation energy counts from the lowest state in its own cell, so where the boundary binds the mover it can have a higher one than the crystal and still carry more. An activation energy adds the cost of forming that defect from the lowest state of H in the same cell, with the host's atoms taken from or given to the perfect crystal. H was made to travel only as an interstitial.", "known_errors": "In random cases without a gap, a second search, twice as hard and on another potential, changed the easiest direction's value by 0.03 eV on average (2% of the mean value), and by over 0.1 eV in 4 of 32, and the other direction's by 0.02 eV on average (1% of the mean value), and by over 0.1 eV in 3 of 32. In tests, mostly of metals' grain boundaries, a new search in a cell of about twice the area changed the easiest direction's value by 0.15 eV on average (8% of the mean value), and by over 0.1 eV in 7 of 12, and the other direction's by 0.13 eV on average (6% of the mean value), and by over 0.1 eV in 3 of 11. One ordered boundary or interface at 0 K isn't a real one, which is more disordered and has many routes.", "lab_check": "This sort missed its lab check, of activation energies in metals. Differences between guests in one metal were off by 0.41 eV, or 148% of their measured size. Differences between metals' self-diffusion were off by 0.50 eV, or 54% of their measured size. Most guests' measurements are of the triple product, which includes segregation, and were compared with the route's top over the guest in the perfect crystal. The median of three of our higher-energy boundaries stood for a polycrystal. Each was taken in its easiest direction, though a real polycrystal needs the harder ones too.", "clean_boundary": {"method": "r²SCAN", "crystal": "fcc", "sigma": 11, "disorientation_deg": 50.48, "energy_J_m2": 0.181, "excess_volume_A": 0.16, "work_of_separation_J_m2": 1.95, "roomiest_hole_radius_A": 2.21, "roomiest_hole_radius_in_the_bulk_A": 2.05, "repeat_in_coincidence_cells": 1, "found_by": "A search of 4,305 trials on interatomic potentials, ranked by the learned PET-MAD, varied the grains' slide, the boundary's number of atoms and its repeat, at the crystal's composition. r²SCAN relaxed the lowest candidates, and this is the lowest of those that ended soundly, or the simplest that ties with it."}, "in_the_perfect_crystal": [{"defect": "H on a site", "searched": {"PET-MAD": {"starts": 5, "forms": 1}, "r²SCAN": {"forms": 1}}, "forms": [{"form": "A", "H": {"neighbours_A": {"Ag": [1.87, 1.88, 1.89]}, "next_atom_beyond_those_A": 3.26, "Voronoi_volume_A3": 14.9, "from_the_nearest_Ag_site_A": 1.53, "Bader_charge_e": -0.19}, "over_the_lowest_form_eV": {"r²SCAN": 0.0}}], "lowest_form_over_the_lowest_state_of_H_here_eV": {"r²SCAN": 0.67, "PBEsol": 0.86, "RPBE": 0.51}}, {"defect": "H as an interstitial", "searched": {"PET-MAD": {"starts": 23, "forms": 2, "paths": 8}, "r²SCAN": {"forms": 2, "paths": 1}}, "forms": [{"form": "A", "H": {"neighbours_A": {"Ag": [2.09, 2.09, 2.09, 2.09, 2.1, 2.1]}, "next_atom_beyond_those_A": 3.57, "Voronoi_volume_A3": 9.2, "Bader_charge_e": -0.21}, "over_the_lowest_form_eV": {"r²SCAN": 0.0}}, {"form": "B", "H": {"neighbours_A": {"Ag": [1.87, 1.88, 1.88, 1.88]}, "next_atom_beyond_those_A": 3.42, "Voronoi_volume_A3": 10.4, "Bader_charge_e": -0.2}, "over_the_lowest_form_eV": {"r²SCAN": 0.06}}], "lowest_form_over_the_lowest_state_of_H_here_eV": {"r²SCAN": 0.0, "PBEsol": 0.0, "RPBE": 0.0}, "main_hops": [{"hop": 1, "between_forms": ["A", "B"], "atoms_that_move_A": [["H", 1.78]], "H_at_the_top": {"neighbours_A": {"Ag": [1.81, 1.81, 1.81]}, "next_atom_beyond_those_A": 2.49, "Voronoi_volume_A3": 10.2, "Bader_charge_e": -0.18}, "top_over_its_two_ends_eV": {"r²SCAN": [0.18, 0.11]}, "top_over_the_lowest_form_eV": {"r²SCAN": 0.18}}], "lowest_route_in_any_direction": {"hops_in_a_repeat": 2, "repeat_A": 2.9, "highest_hop": 1, "migration_barrier_eV": {"r²SCAN": 0.18, "PBEsol": 0.25, "RPBE": 0.14}}}], "at_the_boundary": [{"defect": "H on a site", "searched": {"PET-MAD": {"starts": 20, "forms": 4}, "r²SCAN": {"forms": 4}}, "forms": [{"form": "A", "H": {"height_A": 0.4, "neighbours_A": {"Ag": [1.89, 1.89, 1.94]}, "next_atom_beyond_those_A": 2.53, "Voronoi_volume_A3": 14.4, "from_the_nearest_Ag_site_A": 1.51, "Bader_charge_e": -0.21}, "over_the_lowest_form_eV": {"r²SCAN": 0.0}}, {"form": "B", "H": {"height_A": 0.84, "neighbours_A": {"Ag": [2.03, 2.03, 2.05, 2.06]}, "next_atom_beyond_those_A": 3.04, "Voronoi_volume_A3": 14.3, "from_the_nearest_Ag_site_A": 1.85, "Bader_charge_e": -0.21}, "over_the_lowest_form_eV": {"r²SCAN": 0.08}}, {"form": "C", "H": {"height_A": 0.01, "neighbours_A": {"Ag": [2.01, 2.01, 2.01, 2.02]}, "next_atom_beyond_those_A": 3.31, "Voronoi_volume_A3": 14.8, "from_the_nearest_Ag_site_A": 1.87, "Bader_charge_e": -0.21}, "over_the_lowest_form_eV": {"r²SCAN": 0.11}}], "lowest_form_over_the_lowest_state_of_H_here_eV": {"r²SCAN": 0.62, "PBEsol": 0.77, "RPBE": 0.45}}, {"defect": "H as an interstitial", "searched": {"PET-MAD": {"starts": 61, "forms": 14, "paths": 205}, "r²SCAN": {"forms": 9, "paths": 6, "further_tops_looked_at": 11}}, "forms": [{"form": "A", "H": {"height_A": 0.0, "neighbours_A": {"Ag": [2.0, 2.04, 2.05, 2.06, 2.06]}, "next_atom_beyond_those_A": 3.28, "Voronoi_volume_A3": 10.5, "Bader_charge_e": -0.21}, "over_the_lowest_form_eV": {"r²SCAN": 0.0}}, {"form": "B", "H": {"height_A": 0.81, "neighbours_A": {"Ag": [1.94, 2.04, 2.1, 2.11, 2.16]}, "next_atom_beyond_those_A": 2.99, "Voronoi_volume_A3": 10.4, "Bader_charge_e": -0.2}, "over_the_lowest_form_eV": {"r²SCAN": 0.02}}, {"form": "C", "H": {"height_A": 0.01, "neighbours_A": {"Ag": [1.89, 1.9, 1.9]}, "next_atom_beyond_those_A": 2.71, "Voronoi_volume_A3": 10.9, "Bader_charge_e": -0.19}, "over_the_lowest_form_eV": {"r²SCAN": 0.06}}, {"form": "D", "H": {"height_A": 1.52, "neighbours_A": {"Ag": [1.87, 1.88, 1.9, 1.9]}, "next_atom_beyond_those_A": 3.39, "Voronoi_volume_A3": 10.8, "Bader_charge_e": -0.21}, "over_the_lowest_form_eV": {"r²SCAN": 0.06}}, {"form": "E", "H": {"height_A": 0.91, "neighbours_A": {"Ag": [1.88, 1.89, 1.91, 1.91]}, "next_atom_beyond_those_A": 2.91, "Voronoi_volume_A3": 10.5, "Bader_charge_e": -0.2}, "over_the_lowest_form_eV": {"r²SCAN": 0.08}}, {"form": "F", "H": {"height_A": 0.0, "neighbours_A": {"Ag": [1.89, 1.89, 1.89, 1.89]}, "next_atom_beyond_those_A": 2.92, "Voronoi_volume_A3": 10.0, "Bader_charge_e": -0.21}, "over_the_lowest_form_eV": {"r²SCAN": 0.09}}], "lowest_form_over_the_lowest_state_of_H_here_eV": {"r²SCAN": 0.0, "PBEsol": 0.0, "RPBE": 0.0}, "main_hops": [{"hop": 1, "between_forms": ["C", "B"], "atoms_that_move_A": [["H", 1.1]], "H_at_the_top": {"height_A": 0.34, "neighbours_A": {"Ag": [1.9, 1.9]}, "next_atom_beyond_those_A": 2.29, "Voronoi_volume_A3": 10.7, "Bader_charge_e": -0.19}, "top_over_its_two_ends_eV": {"r²SCAN": [0.03, 0.06]}, "top_over_the_lowest_form_eV": {"r²SCAN": 0.09}}, {"hop": 2, "between_forms": ["A", "B"], "atoms_that_move_A": [["H", 1.9]], "H_at_the_top": {"height_A": 0.35, "neighbours_A": {"Ag": [1.93, 1.94]}, "next_atom_beyond_those_A": 2.39, "Voronoi_volume_A3": 10.7, "Bader_charge_e": -0.19}, "top_over_its_two_ends_eV": {"r²SCAN": [0.11, 0.09]}, "top_over_the_lowest_form_eV": {"r²SCAN": 0.11}}, {"hop": 3, "between_forms": ["C", "C"], "atoms_that_move_A": [["H", 1.6]], "H_at_the_top": {"height_A": 0.0, "neighbours_A": {"Ag": [1.79, 1.8, 1.8]}, "next_atom_beyond_those_A": 3.15, "Voronoi_volume_A3": 12.4, "Bader_charge_e": -0.19}, "top_over_its_two_ends_eV": {"r²SCAN": [0.07, 0.07]}, "top_over_the_lowest_form_eV": {"r²SCAN": 0.13}}, {"hop": 4, "between_forms": ["F", "E"], "atoms_that_move_A": [["H", 1.07]], "H_at_the_top": {"height_A": 0.45, "neighbours_A": {"Ag": [1.84, 1.85, 1.85, 2.31, 2.37]}, "next_atom_beyond_those_A": 3.24, "Voronoi_volume_A3": 10.2, "Bader_charge_e": -0.2}, "top_over_its_two_ends_eV": {"r²SCAN": [0.05, 0.06]}, "top_over_the_lowest_form_eV": {"r²SCAN": 0.14}}, {"hop": 5, "between_forms": ["B", "E"], "atoms_that_move_A": [["H", 1.64]], "H_at_the_top": {"height_A": 0.84, "neighbours_A": {"Ag": [1.82, 1.82, 1.83]}, "next_atom_beyond_those_A": 2.44, "Voronoi_volume_A3": 11.0, "Bader_charge_e": -0.19}, "top_over_its_two_ends_eV": {"r²SCAN": [0.13, 0.07]}, "top_over_the_lowest_form_eV": {"r²SCAN": 0.15}}, {"hop": 6, "between_forms": ["A", "F"], "atoms_that_move_A": [["H", 1.7]], "H_at_the_top": {"height_A": 0.0, "neighbours_A": {"Ag": [1.82, 1.82, 1.82]}, "next_atom_beyond_those_A": 2.42, "Voronoi_volume_A3": 10.6, "Bader_charge_e": -0.19}, "top_over_its_two_ends_eV": {"r²SCAN": [0.19, 0.1]}, "top_over_the_lowest_form_eV": {"r²SCAN": 0.19}}], "lowest_route_along_[1-10]": {"hops_in_a_repeat": 3, "repeat_A": {"[1-10]": 2.9, "[33-2]": 0.0}, "highest_hop": 3, "migration_barrier_eV": {"r²SCAN": 0.13, "PBEsol": 0.2, "RPBE": 0.09}}, "lowest_route_along_[33-2]": {"hops_in_a_repeat": 4, "repeat_A": {"[1-10]": 1.45, "[33-2]": 4.81}, "highest_hop": 6, "migration_barrier_eV": {"r²SCAN": 0.19, "PBEsol": 0.25, "RPBE": 0.14}}}], "result": {"in the perfect crystal": {"carried_in_r²SCAN_by": "H as an interstitial", "activation_energy_eV": {"r²SCAN": 0.18, "PBEsol": 0.25, "RPBE": 0.14}}, "along [1-10]": {"carried_in_r²SCAN_by": "H as an interstitial", "activation_energy_eV": {"r²SCAN": 0.13, "PBEsol": 0.2, "RPBE": 0.09}}, "along [33-2]": {"carried_in_r²SCAN_by": "H as an interstitial", "activation_energy_eV": {"r²SCAN": 0.19, "PBEsol": 0.25, "RPBE": 0.14}}, "segregation_energy_eV_negative_if_bound": {"r²SCAN": -0.08, "PBEsol": -0.09, "RPBE": -0.06}, "easiest_top_over_the_lowest_state_in_the_perfect_crystal_eV": {"r²SCAN": 0.04, "PBEsol": 0.11, "RPBE": 0.02}, "easiest_direction_less_the_perfect_crystal_eV": {"r²SCAN": -0.05, "PBEsol": -0.05, "RPBE": -0.05}, "agreement": "In r²SCAN, PBEsol and RPBE the difference is within 0.05 eV of zero.", "with_the_segregation_energy_counted": {"about": "That difference plus the segregation energy is the change in the activation energy of the flux of H, while it's dilute and in equilibrium with the perfect crystal. A strongly bound one soon fills its sites, and then gains less.", "easiest_direction_less_the_perfect_crystal_eV": {"r²SCAN": -0.14, "PBEsol": -0.14, "RPBE": -0.12}, "agreement": "The methods agree on the sign. In r²SCAN, PBEsol and RPBE that flux has a lower activation energy along the boundary. They span 0.02 eV, or 14% of the largest."}, "log10_rates": {"about": "The common logarithm of (kT/h) exp(−E/kT), per second, with that activation energy as E. The prefactor is assumed, and entropies and correlation are left out, so it may be off by a few powers of ten.", "at_100_C": {"easiest direction": {"r²SCAN": 11.1, "PBEsol": 10.2, "RPBE": 11.7, "spread": 1.5}, "perfect crystal": {"r²SCAN": 10.5, "PBEsol": 9.5, "RPBE": 11.0, "spread": 1.5}}, "at_400_C": {"easiest direction": {"r²SCAN": 12.2, "PBEsol": 11.6, "RPBE": 12.5, "spread": 0.9}, "perfect crystal": {"r²SCAN": 11.8, "PBEsol": 11.3, "RPBE": 12.1, "spread": 0.8}}}}, "structures": {"of": "H as an interstitial, at the boundary, relaxed in r²SCAN", "cell_A": [[7.2568, 4.8136, 0.0], [-7.2568, 4.8136, 0.0], [0.0, 0.0, 27.5464]], "boundary_at_z_A": 13.77, "symbols": "Ag Ag Ag Ag Ag Ag Ag Ag Ag Ag Ag Ag Ag Ag Ag Ag Ag Ag Ag Ag Ag Ag Ag Ag Ag Ag Ag Ag Ag Ag Ag Ag Ag Ag Ag Ag Ag Ag Ag Ag Ag Ag Ag Ag Ag Ag Ag Ag Ag Ag Ag Ag Ag Ag Ag Ag Ag Ag Ag Ag Ag Ag Ag Ag Ag Ag Ag Ag Ag Ag Ag Ag Ag Ag Ag Ag Ag Ag Ag Ag Ag Ag Ag Ag Ag Ag Ag Ag Ag Ag Ag Ag Ag Ag Ag Ag Ag Ag Ag Ag Ag Ag Ag Ag Ag Ag Ag Ag Ag Ag H", "lowest_form_A": [[-0.73, 7.23, 0.0], [-2.18, 5.03, 1.37], [-2.18, 5.03, 26.18], [2.18, 7.23, 0.0], [0.73, 5.03, 1.37], [0.73, 5.03, 26.18], [3.63, 2.42, 0.0], [2.18, 0.22, 1.37], [2.18, 0.22, 26.18], [5.08, 7.23, 0.0], [3.63, 5.03, 1.37], [3.63, 5.03, 26.18], [7.98, 7.23, 0.0], [6.53, 5.03, 1.37], [6.53, 5.03, 26.18], [-2.18, 7.65, 2.52], [-3.63, 5.47, 3.81], [-0.72, 8.09, 5.01], [-2.18, 5.91, 6.27], [-2.17, 8.53, 7.48], [-3.63, 6.35, 8.74], [-0.73, 8.97, 9.95], [-2.17, 6.77, 11.23], [-2.14, 9.4, 12.39], [-3.63, 7.1, 13.78], [-2.15, 9.4, 15.16], [-2.17, 6.77, 16.32], [-0.73, 8.97, 17.6], [-3.63, 6.35, 18.81], [-2.18, 8.53, 20.07], [-2.18, 5.9, 21.28], [-0.73, 8.09, 22.54], [-3.63, 5.47, 23.73], [-2.18, 7.65, 25.03], [0.73, 7.65, 2.52], [-0.72, 5.47, 3.81], [2.18, 8.09, 5.01], [0.73, 5.91, 6.27], [0.73, 8.53, 7.49], [-0.72, 6.35, 8.74], [2.18, 8.97, 9.94], [0.73, 6.79, 11.24], [0.73, 9.4, 12.4], [-0.71, 7.17, 13.78], [0.72, 9.4, 15.15], [0.73, 6.79, 16.31], [2.17, 8.97, 17.61], [-0.72, 6.35, 18.81], [0.72, 8.53, 20.06], [0.73, 5.9, 21.28], [2.18, 8.09, 22.54], [-0.73, 5.47, 23.73], [0.73, 7.65, 25.03], [2.18, 2.84, 2.52], [0.73, 0.66, 3.81], [3.63, 3.27, 5.01], [2.18, 1.09, 6.27], [2.18, 3.72, 7.48], [0.72, 1.54, 8.74], [3.63, 4.15, 9.95], [2.17, 1.96, 11.23], [2.14, 4.59, 12.39], [0.71, 2.36, 13.78], [2.15, 4.59, 15.16], [2.17, 1.96, 16.32], [3.63, 4.15, 17.61], [0.72, 1.54, 18.81], [2.18, 3.72, 20.07], [2.18, 1.09, 21.28], [3.63, 3.27, 22.54], [0.72, 0.65, 23.73], [2.18, 2.83, 25.03], [3.63, 7.65, 2.52], [2.18, 5.47, 3.81], [5.08, 8.09, 5.01], [3.63, 5.91, 6.27], [3.63, 8.53, 7.49], [2.18, 6.35, 8.75], [5.08, 8.97, 9.94], [3.63, 6.79, 11.24], [3.63, 9.39, 12.4], [2.17, 7.23, 13.78], [3.63, 9.39, 15.16], [3.63, 6.79, 16.32], [5.08, 8.97, 17.61], [2.18, 6.34, 18.8], [3.63, 8.53, 20.06], [3.63, 5.9, 21.27], [5.08, 8.09, 22.54], [2.18, 5.47, 23.73], [3.63, 7.65, 25.03], [6.53, 7.65, 2.52], [5.08, 5.47, 3.81], [7.98, 8.09, 5.01], [6.53, 5.91, 6.27], [6.53, 8.53, 7.49], [5.08, 6.35, 8.75], [7.99, 8.97, 9.95], [6.53, 6.79, 11.24], [6.53, 9.4, 12.4], [5.09, 7.23, 13.78], [6.53, 9.4, 15.15], [6.53, 6.79, 16.31], [7.98, 8.97, 17.6], [5.08, 6.35, 18.8], [6.53, 8.53, 20.06], [6.53, 5.9, 21.28], [7.98, 8.09, 22.54], [5.08, 5.47, 23.73], [6.53, 7.65, 25.03], [3.62, 4.28, 13.77]], "top_of_the_easiest_route_A": [[-0.73, 7.23, 0.0], [-2.18, 5.03, 1.37], [-2.18, 5.03, 26.18], [2.18, 7.23, 0.0], [0.73, 5.03, 1.37], [0.73, 5.03, 26.18], [3.63, 2.42, 0.0], [2.18, 0.22, 1.37], [2.18, 0.22, 26.18], [5.08, 7.23, 0.0], [3.63, 5.03, 1.37], [3.63, 5.03, 26.18], [7.98, 7.23, 0.0], [6.53, 5.03, 1.37], [6.53, 5.03, 26.18], [-2.18, 7.65, 2.52], [-3.63, 5.47, 3.81], [-0.73, 8.09, 5.01], [-2.18, 5.9, 6.28], [-2.18, 8.52, 7.48], [-3.63, 6.34, 8.75], [-0.73, 8.97, 9.94], [-2.17, 6.78, 11.23], [-2.17, 9.41, 12.4], [-3.63, 7.36, 13.78], [-2.17, 9.41, 15.16], [-2.17, 6.79, 16.32], [-0.73, 8.97, 17.61], [-3.63, 6.34, 18.8], [-2.18, 8.53, 20.07], [-2.18, 5.9, 21.28], [-0.73, 8.09, 22.54], [-3.63, 5.47, 23.73], [-2.18, 7.65, 25.03], [0.72, 7.65, 2.52], [-0.73, 5.47, 3.81], [2.18, 8.09, 5.0], [0.73, 5.9, 6.27], [0.73, 8.53, 7.48], [-0.72, 6.35, 8.74], [2.17, 8.96, 9.93], [0.73, 6.79, 11.24], [0.71, 9.4, 12.4], [-0.7, 7.21, 13.78], [0.71, 9.4, 15.16], [0.73, 6.79, 16.31], [2.17, 8.96, 17.62], [-0.72, 6.35, 18.81], [0.72, 8.53, 20.07], [0.73, 5.9, 21.28], [2.18, 8.09, 22.54], [-0.73, 5.47, 23.74], [0.72, 7.65, 25.03], [2.18, 2.83, 2.52], [0.73, 0.65, 3.81], [3.63, 3.27, 5.01], [2.18, 1.09, 6.28], [2.18, 3.71, 7.48], [0.72, 1.54, 8.74], [3.63, 4.14, 9.95], [2.17, 1.97, 11.24], [2.17, 4.59, 12.4], [0.7, 2.4, 13.78], [2.17, 4.6, 15.16], [2.17, 1.97, 16.32], [3.63, 4.15, 17.6], [0.72, 1.54, 18.81], [2.18, 3.71, 20.07], [2.18, 1.09, 21.28], [3.63, 3.27, 22.54], [0.73, 0.65, 23.74], [2.18, 2.83, 25.03], [3.63, 7.65, 2.52], [2.18, 5.47, 3.81], [5.08, 8.09, 5.0], [3.63, 5.9, 6.27], [3.63, 8.52, 7.48], [2.18, 6.34, 8.74], [5.09, 8.96, 9.93], [3.63, 6.76, 11.22], [3.63, 9.32, 12.33], [2.17, 7.18, 13.78], [3.63, 9.32, 15.22], [3.63, 6.76, 16.33], [5.09, 8.96, 17.62], [2.18, 6.34, 18.81], [3.63, 8.52, 20.07], [3.63, 5.9, 21.28], [5.08, 8.09, 22.54], [2.18, 5.47, 23.74], [3.63, 7.65, 25.03], [6.53, 7.65, 2.52], [5.08, 5.47, 3.81], [7.98, 8.09, 5.01], [6.53, 5.9, 6.27], [6.53, 8.53, 7.48], [5.08, 6.34, 8.74], [7.98, 8.97, 9.94], [6.53, 6.79, 11.24], [6.55, 9.4, 12.4], [5.08, 7.18, 13.78], [6.55, 9.4, 15.16], [6.53, 6.79, 16.31], [7.98, 8.97, 17.61], [5.08, 6.34, 18.81], [6.53, 8.53, 20.07], [6.53, 5.9, 21.28], [7.98, 8.09, 22.54], [5.08, 5.47, 23.74], [6.53, 7.65, 25.03], [-3.67, 5.57, 13.78]]}, "run_times": ["search for forms and paths on the learned potential PET-MAD, 12 runs (108 to 111 atoms): 3 to 321 s each on 8 vCPUs (AMD EPYC, Intel Xeon).", "search for forms and paths on the learned potential PET-MAD (111 atoms): 706 s on 16 vCPUs (Intel Xeon).", "force constants on the learned potential PET-MAD, from which DFT's optimiser starts, 15 runs (110 to 111 atoms): 27 to 116 s each on 8 vCPUs (AMD EPYC, Intel Xeon).", "r²SCAN relaxations of forms, paths and saddles in the DFT code, 6 runs (110 to 111 atoms): 10 to 56 s each on one H100.", "r²SCAN single point, with a search for lower electronic states, in the DFT code, 17 runs (108 to 111 atoms): 171 to 1,151 s each on 16 vCPUs (AMD EPYC, AMD EPYC 9755, Intel Xeon 6975P-C, Intel Xeon Platinum 8488C).", "PBEsol stresses of the perfect crystal, for its lattice, in the DFT code (1 atoms): 7 s on 16 vCPUs (AMD EPYC).", "PBEsol single point, with a search for lower electronic states, in the DFT code, 4 runs (109 to 111 atoms): 89 to 424 s each on 16 vCPUs (AMD EPYC, AMD EPYC 9755, Intel Xeon 6975P-C).", "RPBE stresses of the perfect crystal, for its lattice, in the DFT code (1 atoms): 5 s on 16 vCPUs (AMD EPYC).", "RPBE single point, with a search for lower electronic states, in the DFT code, 3 runs (109 to 110 atoms): 92 to 391 s each on 16 vCPUs (AMD EPYC, Intel Xeon 6975P-C).", "r²SCAN relaxations of forms, paths and saddles in the DFT code, 10 runs (111 atoms): 150 to 1,342 s each on 16 vCPUs (AMD EPYC 9755, Intel Xeon 6975P-C, Intel Xeon Platinum 8488C).", "PBEsol single point, with a search for lower electronic states, in the DFT code, 7 runs (108 to 111 atoms): 21 to 28 s each on one H100.", "RPBE single point, with a search for lower electronic states, in the DFT code, 7 runs (110 to 111 atoms): 23 to 27 s each on one H100.", "r²SCAN single point, with a search for lower electronic states, in the DFT code (110 atoms): 53 s on one H100.", "r²SCAN relaxations of forms, paths and saddles in the DFT code, 3 runs (108 to 109 atoms): 125 to 373 s each on 8 vCPUs (AMD EPYC).", "PBEsol single point, with a search for lower electronic states, in the DFT code (108 atoms): 28 s on one H200.", "RPBE single point, with a search for lower electronic states, in the DFT code, 2 runs (108 atoms): 14 to 16 s each on one H200.", "r²SCAN single point, with a search for lower electronic states, in the DFT code, 3 runs (109 atoms): 34 to 49 s each on one H200."]}